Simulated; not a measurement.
{"material": "Fm-3m MgO(100) on I4/mmm Ca₄As₂O(001)", "family": "junctions of semiconductors and insulators", "design": {"substrate": "Ca4As2O", "film": "MgO", "fit": 1}, "method": "One abrupt interface between two stoichiometric slabs in vacuum, at 0 K, with the film strained to the substrate. Indices are on the axes of each space group's standard setting. Each crystal was relaxed beforehand in r²SCAN+rVV10 in VASP. The learned potential PET-MAD ranked its faces and endings, and with D3 chose the arrangement, and but for magnetic metals and some other magnets set the film's thinning and inner displacements and each slab's far face, which DFT holds as they are. r²SCAN+rVV10 in our DFT code (PAW, 480 eV, dipole correction) relaxed up to 6 Å on each side of the interface, and the same atoms of each slab alone, for up to three pairs of endings. The values are those of the pair with the highest work of separation less the cost of its two cuts, which is the potential's less what the bare slabs gain in DFT. Band edges are those of the unstrained bulk crystals in HSE06, plus any spin–orbit shift from r²SCAN in VASP, lined up by the atoms' potentials in each slab's middle, and followed to the interface along any field there.", "check_against_measurements": {"summary": "The valence offsets were compared with published measurements on 103 pairs, whatever face was measured, and the conduction offsets on 40, many of them derived from measured gaps. They were 0.91 and 0.93 eV off (root mean square). Half of the valence offsets were within 0.38 eV, but 19 missed by over 1 eV, and the worst by 3.9 eV. Sorted afterwards, those with a face that is said to be made neutral by a partly filled plane, or with a warning of a field, did no better than predicting no change, and those with a gap of over 6 eV were about 1.2 eV off. The work and the dipole are unchecked. About a fifth of the library was added after this comparison: most of its magnets, ordered alloys and semimetals, every crystal of over 24 atoms, and those with Pr, Nd or a noble gas.", "properties": {"valence offset": {"bar": "missed, with a mean error in a change of 0.92 eV, against a bar of 0.35 and 1.76 for predicting no change", "least_change_taken_as_resolved": "0.95 eV"}, "conduction offset": {"bar": "missed, with a mean error in a change of 0.70 eV, against a bar of 0.35 and 1.42 for predicting no change", "least_change_taken_as_resolved": "0.95 eV"}}}, "known_limit": "Our DFT code often warns that a k-mesh, which is shifted off Γ, lacks the crystal's symmetry. For 107 bulk crystals with that warning, the HSE06 gaps were within 0.1 eV of VASP's. Its effect on the slabs is untested.", "warnings": ["Nothing tests how far the two crystals would react in time, or whether this interface could be grown. Other faces, endings or oxygen contents can give very different values."], "substrate": {"formula": "Ca4As2O", "space_group": "I4/mmm", "lattice_lengths_A": [4.53, 4.53, 15.358], "face": "(001)", "cells_in_the_ending": 1, "outer_planes_before_relaxing": "Ca, As at 0.5 Å, Ca₂O at 2.6 Å", "on_the_relaxed_bare_face": "each element's outermost atom lies at a depth of 0.0 Å for Ca, 0.4 Å for As and 2.5 Å for O", "hse06_gap_eV": 1.86, "r2scan_rvv10_gap_without_spin_orbit_coupling_eV": 1.55, "spin_orbit_coupling_included": true, "bare_ionisation_energy_eV": 3.9, "bare_electron_affinity_eV": 2.04}, "film": {"formula": "MgO", "space_group": "Fm-3m", "lattice_lengths_A": [4.185, 4.185, 4.185], "face": "(100)", "cells_in_the_ending": 1, "outer_planes_before_relaxing": "MgO, MgO at 2.1 Å", "on_the_relaxed_bare_face": "each element's outermost atom lies at a depth of 0.0 Å for O and 0.0 Å for Mg", "note": "The lattice lengths are the unstrained crystal's, and the bare levels the strained film's.", "hse06_gap_eV": 6.69, "r2scan_rvv10_gap_without_spin_orbit_coupling_eV": 5.78, "spin_orbit_coupling_included": false, "bare_ionisation_energy_eV": 6.16, "bare_electron_affinity_eV": -0.53}, "fit": "5 cells of MgO(100) on 2 of Ca₄As₂O(001), with [031] along [1-10], in 41.0 Å² and 132 atoms; the film is strained by −3.2% and −3.2% in the plane and +2.1% along its normal", "values": {"valence_offset_eV": -2.9, "conduction_offset_eV": 1.94, "work_of_separation_J_per_m2": 0.61, "shortest_distance_across_A": 2.47, "interface_dipole_eV": -0.64, "alignment": "straddling (type I), with the lower conduction edge in Ca₄As₂O and the higher valence edge in Ca₄As₂O"}, "standard_errors": {}, "definitions": {"valence_offset_eV": "The film's valence edge less the substrate's.", "conduction_offset_eV": "The film's conduction edge less the substrate's.", "work_of_separation_J_per_m2": "The energy to part the interface into two relaxed slabs, with the film still strained.", "shortest_distance_across_A": "The shortest distance between an atom of the substrate and one of the film.", "interface_dipole_eV": "How far joining raises the film's levels against the substrate's, from where a common vacuum level puts them."}, "search": ["the learned potential PET-MAD, with D3's dispersion, relaxed 32 placings, and has a work of separation of 0.76 J/m² for this one", "Ca₄As₂O ends, before relaxing and in one cell of its face, in Ca, As at 0.5 Å, Ca₂O at 2.6 Å", "MgO ends, before relaxing and in one cell of its face, in MgO, MgO at 2.1 Å"], "other_endings": [], "bonding": "shortest distance across 2.47 Å (O–Ca, the film's atom first); contacts within 1.17 times their covalent radii and 0.7 Å of both atoms' shortest: O–Ca 4.9 per nm² at 2.47–2.48 Å, Mg–As 4.9 per nm² at 2.99–3.03 Å, Mg–Ca 4.9 per nm² at 3.12 Å", "structure": {"cell_A": [[4.53, 4.53, 0.0], [-4.53, 4.53, 0.0], [0.0, 0.0, 53.76]], "symbols": "Ca As Ca Ca O As Ca Ca As Ca Ca O As Ca Ca As Ca Ca O As Ca Ca As Ca Ca O As Ca Ca As Ca Ca O As Ca Ca As Ca Ca O As Ca Mg O Mg O Mg O Mg O Mg O Mg O Mg O Mg O Mg O Mg O Mg O Mg O Mg O Mg O Mg O Mg O Mg O Mg O Mg O Mg O Mg O Mg O Mg O Mg O Mg O Mg O Mg O Mg O Mg O Mg O Mg O Mg O Mg O Mg O Mg O Mg O Mg O Mg O Mg O Mg O Mg O Mg O Mg O Mg O Mg O", "substrate_atoms": 42, "positions_from_the_learned_potential_A": [[0.0, 0.0, 6.78], [2.26, 2.26, 7.19], [-2.27, 4.53, 9.3], [-0.0, 2.27, 9.31], [-0.0, 9.06, 9.26], [2.27, 2.27, 11.4], [0.0, 0.0, 11.93], [2.27, 2.27, 14.35], [0.0, 0.0, 14.88], [0.0, 2.27, 16.98], [-2.27, 4.53, 16.98], [2.27, 2.27, 16.98], [4.53, 4.53, 19.08], [2.27, 2.27, 19.61], [0.0, 0.0, 22.03], [2.27, 2.27, 22.56], [-2.26, 4.53, 24.59], [0.0, 2.27, 24.73], [-4.51, 4.53, 24.72], [2.3, 2.3, 26.79], [0.14, 8.88, 27.16], [0.0, 4.53, 6.78], [2.26, 6.79, 7.19], [2.26, 4.53, 9.3], [-0.0, 6.8, 9.31], [-0.0, 4.53, 9.26], [2.27, 6.8, 11.4], [0.0, 4.53, 11.93], [-2.27, 2.27, 14.35], [0.0, 4.53, 14.88], [0.0, 6.8, 16.98], [2.27, 4.53, 16.98], [-2.27, 2.27, 16.98], [-0.0, 4.53, 19.08], [-2.27, 2.27, 19.61], [0.0, 4.53, 22.03], [-2.27, 2.27, 22.56], [2.27, 4.53, 24.69], [0.0, 6.8, 24.57], [-0.01, 4.54, 24.73], [2.24, 6.77, 26.79], [-0.13, 4.73, 27.17], [-0.43, 0.94, 46.97], [0.48, 8.19, 46.98], [0.48, 8.19, 44.84], [-0.43, 0.94, 44.82], [1.39, 6.38, 42.71], [0.48, 8.19, 42.69], [0.48, 8.19, 40.57], [-2.24, 4.57, 40.57], [-0.43, 0.94, 38.43], [0.48, 8.19, 38.43], [0.48, 8.19, 36.3], [-1.33, 7.28, 36.3], [-0.43, 0.94, 34.16], [0.48, 8.19, 34.18], [0.47, 8.17, 32.02], [-0.42, 0.92, 32.06], [-0.46, 0.98, 30.0], [0.44, 8.25, 29.59], [-2.24, 4.57, 46.97], [-1.33, 2.75, 46.98], [-1.33, 2.75, 44.84], [-2.24, 4.57, 44.82], [-0.43, 0.94, 42.71], [-1.33, 2.75, 42.69], [-1.33, 2.75, 40.57], [0.48, 3.66, 40.57], [-2.24, 4.57, 38.43], [-1.33, 2.75, 38.43], [-1.33, 2.75, 36.3], [1.39, 6.38, 36.3], [-2.24, 4.56, 34.16], [-1.33, 2.75, 34.17], [-1.36, 2.75, 32.04], [-2.24, 4.57, 32.02], [-2.24, 4.56, 29.87], [-1.32, 2.78, 29.99], [-1.33, 7.28, 46.97], [-0.43, 5.47, 46.98], [-0.43, 5.47, 44.84], [-1.33, 7.28, 44.82], [0.48, 3.66, 42.71], [-0.43, 5.47, 42.69], [-0.43, 5.47, 40.57], [1.39, 6.38, 40.57], [-1.33, 7.28, 38.43], [-0.43, 5.47, 38.43], [-0.43, 5.47, 36.3], [-2.24, 4.57, 36.3], [-1.33, 7.29, 34.16], [-0.43, 5.47, 34.18], [-0.42, 5.49, 32.03], [-1.32, 7.28, 32.03], [-1.4, 7.25, 29.57], [-0.39, 5.41, 29.59], [1.38, 6.38, 46.97], [2.29, 4.57, 46.98], [2.29, 4.57, 44.84], [1.38, 6.38, 44.82], [-1.33, 7.28, 42.71], [2.29, 4.57, 42.69], [2.29, 4.57, 40.57], [-0.43, 0.94, 40.57], [1.39, 6.38, 38.43], [2.29, 4.57, 38.43], [2.29, 4.57, 36.3], [0.48, 3.66, 36.3], [1.38, 6.37, 34.16], [2.29, 4.56, 34.18], [2.29, 4.57, 32.0], [1.37, 6.38, 32.04], [1.45, 6.4, 29.55], [2.29, 4.56, 29.9], [0.48, 3.66, 46.97], [1.38, 1.85, 46.98], [1.38, 1.85, 44.84], [0.48, 3.66, 44.82], [-2.24, 4.57, 42.71], [1.38, 1.85, 42.69], [1.39, 1.85, 40.57], [-1.33, 7.28, 40.57], [0.48, 3.66, 38.43], [1.39, 1.85, 38.43], [1.39, 1.85, 36.3], [-0.43, 0.94, 36.3], [0.48, 3.66, 34.16], [1.39, 1.85, 34.17], [1.41, 1.85, 32.04], [0.47, 3.68, 32.06], [0.51, 3.63, 30.0], [1.36, 1.82, 30.0]], "relaxed_positions_A": [[0.0, 0.0, 6.78], [2.26, 2.26, 7.19], [-2.27, 4.53, 9.3], [-0.0, 2.27, 9.31], [-0.0, 9.06, 9.26], [2.27, 2.27, 11.4], [0.0, 0.0, 11.93], [2.27, 2.27, 14.35], [0.0, 0.0, 14.88], [0.0, 2.27, 16.98], [-2.27, 4.53, 16.98], [2.27, 2.27, 16.98], [4.53, 4.53, 19.08], [2.27, 2.27, 19.61], [0.0, 0.0, 22.03], [2.27, 2.27, 22.56], [-2.26, 4.53, 24.61], [0.0, 2.27, 24.73], [-4.52, 4.53, 24.67], [2.29, 2.3, 26.76], [0.12, 8.87, 27.21], [0.0, 4.53, 6.78], [2.26, 6.79, 7.19], [2.26, 4.53, 9.3], [-0.0, 6.8, 9.31], [-0.0, 4.53, 9.26], [2.27, 6.8, 11.4], [0.0, 4.53, 11.93], [-2.27, 2.27, 14.35], [0.0, 4.53, 14.88], [0.0, 6.8, 16.98], [2.27, 4.53, 16.98], [-2.27, 2.27, 16.98], [0.0, 4.53, 19.08], [-2.27, 2.27, 19.61], [0.0, 4.53, 22.03], [-2.27, 2.27, 22.56], [2.27, 4.53, 24.69], [0.0, 6.8, 24.57], [-0.01, 4.54, 24.67], [2.24, 6.77, 26.76], [-0.12, 4.74, 27.21], [-0.43, 0.94, 47.04], [0.47, 8.18, 47.04], [0.47, 8.18, 44.91], [-0.43, 0.93, 44.89], [1.38, 6.37, 42.78], [0.47, 8.18, 42.75], [0.48, 8.18, 40.64], [-2.24, 4.56, 40.64], [-0.43, 0.93, 38.5], [0.48, 8.18, 38.5], [0.48, 8.18, 36.36], [-1.34, 7.28, 36.36], [-0.43, 0.93, 34.22], [0.48, 8.18, 34.23], [0.47, 8.16, 32.09], [-0.42, 0.92, 32.1], [-0.46, 0.97, 30.05], [0.43, 8.24, 29.58], [-2.24, 4.56, 47.04], [-1.34, 2.75, 47.04], [-1.34, 2.75, 44.91], [-2.24, 4.56, 44.89], [-0.43, 0.93, 42.78], [-1.34, 2.75, 42.75], [-1.34, 2.75, 40.64], [0.48, 3.65, 40.64], [-2.24, 4.56, 38.5], [-1.34, 2.75, 38.5], [-1.34, 2.75, 36.36], [1.38, 6.37, 36.36], [-2.24, 4.56, 34.23], [-1.34, 2.75, 34.22], [-1.36, 2.74, 32.08], [-2.24, 4.56, 32.06], [-2.25, 4.56, 29.92], [-1.32, 2.77, 30.02], [-1.34, 7.28, 47.04], [-0.43, 5.47, 47.04], [-0.43, 5.47, 44.91], [-1.34, 7.28, 44.89], [0.48, 3.65, 42.78], [-0.43, 5.47, 42.75], [-0.43, 5.46, 40.64], [1.38, 6.37, 40.64], [-1.34, 7.28, 38.5], [-0.43, 5.46, 38.5], [-0.43, 5.46, 36.36], [-2.24, 4.56, 36.36], [-1.34, 7.28, 34.22], [-0.43, 5.47, 34.23], [-0.42, 5.48, 32.09], [-1.32, 7.27, 32.06], [-1.4, 7.25, 29.64], [-0.39, 5.4, 29.59], [1.38, 6.37, 47.04], [2.29, 4.56, 47.04], [2.29, 4.56, 44.91], [1.38, 6.37, 44.89], [-1.34, 7.28, 42.78], [2.29, 4.56, 42.75], [2.29, 4.56, 40.64], [-0.43, 0.93, 40.64], [1.38, 6.37, 38.5], [2.29, 4.56, 38.5], [2.29, 4.56, 36.36], [0.48, 3.65, 36.36], [1.38, 6.37, 34.22], [2.29, 4.56, 34.22], [2.29, 4.56, 32.05], [1.36, 6.38, 32.07], [1.45, 6.39, 29.61], [2.29, 4.56, 29.93], [0.47, 3.65, 47.04], [1.38, 1.84, 47.04], [1.38, 1.84, 44.91], [0.47, 3.65, 44.89], [-2.24, 4.56, 42.78], [1.38, 1.84, 42.75], [1.38, 1.84, 40.64], [-1.34, 7.28, 40.64], [0.48, 3.65, 38.5], [1.38, 1.84, 38.5], [1.38, 1.84, 36.36], [-0.43, 0.93, 36.36], [0.48, 3.65, 34.22], [1.38, 1.84, 34.22], [1.4, 1.84, 32.09], [0.47, 3.67, 32.1], [0.51, 3.62, 30.05], [1.37, 1.81, 30.03]], "largest_force_eV_per_A": 0.021}, "run_times": ["structure search with the learned potential PET-MAD and D3 (132 atoms): 135 s on 16 vCPUs (Intel Xeon).", "r²SCAN+rVV10 potentials and edges of a bulk crystal in our DFT code, 2 runs (2 to 7 atoms): 5 to 6 s each on 16 vCPUs (AMD EPYC, Intel Xeon).", "HSE06 band edges of a bulk crystal in our DFT code, 2 runs (2 to 7 atoms): 4 to 9 s each on 16 vCPUs (AMD EPYC).", "r²SCAN+rVV10 relaxation of a slab in our DFT code, 3 runs (42 to 132 atoms): 52 to 883 s each on 16 vCPUs (AMD EPYC).", "r²SCAN+rVV10 single point of a slab in our DFT code, 3 runs (42 to 132 atoms): 44 to 196 s each on 16 vCPUs (AMD EPYC, Intel Xeon)."]}